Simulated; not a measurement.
{"series": "Thermal ALD from MoF6 and NH3 and then H2", "what_changes": "the film or its face", "about": "These values are gathered from the members' own records, and the series may have further members that aren't given here. A pair of members is compared in the methods that have both. The methods disagree on it if two put it in opposite orders, each by more than any stated margin, and it's otherwise too close to tell if one is within that margin. Signs are counted likewise. A percentage is null where the mean size is within the margin. Agreement between methods doesn't show that they're right.", "quantities": [{"quantity": "the lowest temperature at which the film grows, limited or not, in K", "methods_and_checks": ["Our own mean-field simulations of thermal ALD on one face of the film, every 25 °C from 50 to 650 °C, with rate constants from plane-wave DFT: rev-vdW-DF2's structures and vibrations, and each functional's single points. Doses are 10 Pa of the precursor for 2 s and 100 Pa of each co-reactant for 10 s. optB88-vdW is close kin to rev-vdW-DF2, and RPBE has no dispersion, which can give a molecule a false barrier to landing. The model has only the film's own surface and buries free carbon only where a quantity says so, so it can miss the decomposition that ends a real window. It assumes that by-products never return, so that an uphill cycle can run, that a dose of Si or B limits itself, and that just one layer of a compound film can react in a cycle, and mixes freely. It also assumes that H and a co-reactant's own species don't crowd the precursor's, though in DFT's layers they do. Many windows rest on that, so a note gives rev-vdW-DF2's value with shared crowding where it differs. Each cycle has its own list of steps, whose choice can change a carbon-bearing precursor's growth hundreds of times, and decide whether there is any. A full layer can jam, since a step's products need their whole size in it, which can give a false lack of growth. Growth can be very sensitive to those sizes: making one residue 7% smaller cut one cycle's a hundredfold, and giving fragments that differ only in H their own sizes, in place of one, moved some onsets by over 200 K, in several functionals alike. Growth counts as the film's where it's near its composition, the precursor doesn't go on depositing with its residues, and no one foreign solid stays favoured, with over one atom a nm² of its foreign elements on the face, through all the doses (in unlimited growth, the precursor's) of the last cycle, or of most of the last ones where they swing. One usually is after some dose, so a real film may be impure. Growth doesn't count as self-limited where a longer dose of the precursor, or of a co-reactant with Al or Zn, was found to raise the deposit steeply, to several layers. All four functionals put every checked deposition from a halide, a carbonyl or RuO4 too far uphill, by about half of its enthalpy's mean size, so a lack of growth, or etching, may be false even where they agree. This model missed our pass mark against published processes (70% of each outcome right, and temperatures within 50 K, better than guessing their median and 75% in order). So did an earlier version, whose cases guided its changes. It ran at its own doses, on flat faces, and is fitted to no case, but wasn't built blind to any. Growth counted, self-limited or not, at any temperature that the paper tried, unless one foreign solid stayed favoured. The figures are rev-vdW-DF2's. Its new cases are too few for a pass. Of 6 processes that grew the metal, it grew it in 3, but all of those are just old cases with one more dose. In 6 that grew an oxide or a nitride, it grew no metal, but nothing else either. For 7 precursors, its temperatures of decomposition were a mean 219 K from the published ones (42% of the absolute temperature; +162 K with its sign), or 120 K (23%; +40 K) if their carbon can become graphite, against 85 K for guessing their median. Many of the published ones are only upper bounds, and one is disputed. On the old cases, which are no test of the changes, it grew the metal in 19 of the 24 that did (RPBE in 4, and rev-vdW-DF2 in 2 if every adsorbate crowds every other), and wrongly in 3 of the 11 that didn't. It was off by 78 K (16%; +58 K) in 18 lowest reported temperatures of growth, against 47 K for guessing, and by 267 K (50%; +255 K) in 8 of decomposition, or 126 K (24%; +37 K) with graphite, against 86 K. Temperatures outside 50 to 650 °C count as those ends, and without graphite 9 of the 15 precursors didn't decompose below 650 °C. Most of the processes that grew the metal burn the ligands of Ru, Rh or Ir, and none confirms the model's growth from a chloride, or of a silicide or an aluminide. The model also missed our pass mark on published processes for Co, Cu, Ni, Pt, W and four nitrides, with no silicide or aluminide among them. They were listed beforehand, but the model was then changed after runs on closely related cycles, and a few weren't calculated. In rev-vdW-DF2 it grew the metal in 13 of 15 that did (7 if every adsorbate crowds every other, and 4 in RPBE), though two of those were only a Cu precursor's own decomposition. The count stayed at 13 until more of nitrogen's steps were added, which made it 14, but that came after these results had been seen, so the gain is no test. It grew the metal in just 2 of 12 more that had been set aside as poorer tests. It grew a conducting nitride in 2 of 10 that did, and only from 450 °C. Of 28 that gave an oxide, another nitride or nothing, it wrongly grew the conductor in 11 (4 with that crowding), and nothing in 14. With O₂ or O₃ as the only co-reactant, all 12 processes of Co, Cu, Ni and W really gave oxides, but it gave the metal in 7. It was off by a mean 122 K (23% of the absolute temperature; +89 K with its sign) in 11 lowest reported temperatures of growth, most of all on the nitrides, against 79 K for guessing their median. In 11 temperatures of decomposition, many only bounds and none on Cu or Ni, it was off by 264 K (51%; +264 K), or 135 K (26%; +84 K) with graphite, against 66 K. Those figures count as 650 °C the 2 that didn't grow below that, and the 7 that didn't decompose (1 with graphite)."], "members": [{"member": "Mo(110)", "note": "With shared crowding, 548 K. The cycles already deposit from 523 K in rev-vdW-DF2 (solid MoN), 573 K in r²SCAN+rVV10 (solid MoN) and 548 K in optB88-vdW (solid MoN), and only the favouring of that solid keeps this from counting. How much of it would form wasn't calculated.", "rev-vdW-DF2": 723.0, "r²SCAN+rVV10": 748.0, "optB88-vdW": 723.0, "RPBE": 498.0}, {"member": "β-Mo₂N(001)", "note": "None up to 923 K in r²SCAN+rVV10 and RPBE. With shared crowding, none. On a nitride the model has only some of the states through which a real cycle may run, and the metal has to lose its halogens and organic ligands before it joins the film. That can decide the outcome, so a lack of growth may be false. In rev-vdW-DF2 a deposit of another composition grows at 625 °C, which doesn't count as the film. At 625 °C the solids gain 0.8 N for each Mo. Near or below the simulated amounts of N*, DFT's layers rebuild the face or react, so their saturation is unsure, and a real face may go on reacting.", "rev-vdW-DF2": 923.0, "optB88-vdW": 923.0}], "agreement": {"margin": 25.0, "all methods but RPBE": {"on_each_member's_sign": {"agree": 2, "disagree": 0}, "on_each_pair's_order": {"agree": 1, "disagree": 0}}, "all methods": {"on_each_member's_sign": {"agree": 2, "disagree": 0}, "on_each_pair's_order": {"agree": 1, "disagree": 0}}, "optB88-vdW against rev-vdW-DF2": {"on_each_member's_sign": {"agree": 2, "disagree": 0}, "on_each_pair's_order": {"agree": 1, "disagree": 0}, "mean_difference": 0.0, "mean_absolute_difference_as_percent_of_the_mean_size": 0.0, "mean_absolute_difference_in_changes_between_members_as_percent_of_their_mean_size": 0.0}}}, {"quantity": "the width of the film's window of self-limited growth up to 400 °C, in K (25 for each temperature in it)", "methods_and_checks": ["Our own mean-field simulations of thermal ALD on one face of the film, every 25 °C from 50 to 650 °C, with rate constants from plane-wave DFT: rev-vdW-DF2's structures and vibrations, and each functional's single points. Doses are 10 Pa of the precursor for 2 s and 100 Pa of each co-reactant for 10 s. optB88-vdW is close kin to rev-vdW-DF2, and RPBE has no dispersion, which can give a molecule a false barrier to landing. The model has only the film's own surface and buries free carbon only where a quantity says so, so it can miss the decomposition that ends a real window. It assumes that by-products never return, so that an uphill cycle can run, that a dose of Si or B limits itself, and that just one layer of a compound film can react in a cycle, and mixes freely. It also assumes that H and a co-reactant's own species don't crowd the precursor's, though in DFT's layers they do. Many windows rest on that, so a note gives rev-vdW-DF2's value with shared crowding where it differs. Each cycle has its own list of steps, whose choice can change a carbon-bearing precursor's growth hundreds of times, and decide whether there is any. A full layer can jam, since a step's products need their whole size in it, which can give a false lack of growth. Growth can be very sensitive to those sizes: making one residue 7% smaller cut one cycle's a hundredfold, and giving fragments that differ only in H their own sizes, in place of one, moved some onsets by over 200 K, in several functionals alike. Growth counts as the film's where it's near its composition, the precursor doesn't go on depositing with its residues, and no one foreign solid stays favoured, with over one atom a nm² of its foreign elements on the face, through all the doses (in unlimited growth, the precursor's) of the last cycle, or of most of the last ones where they swing. One usually is after some dose, so a real film may be impure. Growth doesn't count as self-limited where a longer dose of the precursor, or of a co-reactant with Al or Zn, was found to raise the deposit steeply, to several layers. All four functionals put every checked deposition from a halide, a carbonyl or RuO4 too far uphill, by about half of its enthalpy's mean size, so a lack of growth, or etching, may be false even where they agree. This model missed our pass mark against published processes (70% of each outcome right, and temperatures within 50 K, better than guessing their median and 75% in order). So did an earlier version, whose cases guided its changes. It ran at its own doses, on flat faces, and is fitted to no case, but wasn't built blind to any. Growth counted, self-limited or not, at any temperature that the paper tried, unless one foreign solid stayed favoured. The figures are rev-vdW-DF2's. Its new cases are too few for a pass. Of 6 processes that grew the metal, it grew it in 3, but all of those are just old cases with one more dose. In 6 that grew an oxide or a nitride, it grew no metal, but nothing else either. For 7 precursors, its temperatures of decomposition were a mean 219 K from the published ones (42% of the absolute temperature; +162 K with its sign), or 120 K (23%; +40 K) if their carbon can become graphite, against 85 K for guessing their median. Many of the published ones are only upper bounds, and one is disputed. On the old cases, which are no test of the changes, it grew the metal in 19 of the 24 that did (RPBE in 4, and rev-vdW-DF2 in 2 if every adsorbate crowds every other), and wrongly in 3 of the 11 that didn't. It was off by 78 K (16%; +58 K) in 18 lowest reported temperatures of growth, against 47 K for guessing, and by 267 K (50%; +255 K) in 8 of decomposition, or 126 K (24%; +37 K) with graphite, against 86 K. Temperatures outside 50 to 650 °C count as those ends, and without graphite 9 of the 15 precursors didn't decompose below 650 °C. Most of the processes that grew the metal burn the ligands of Ru, Rh or Ir, and none confirms the model's growth from a chloride, or of a silicide or an aluminide. The model also missed our pass mark on published processes for Co, Cu, Ni, Pt, W and four nitrides, with no silicide or aluminide among them. They were listed beforehand, but the model was then changed after runs on closely related cycles, and a few weren't calculated. In rev-vdW-DF2 it grew the metal in 13 of 15 that did (7 if every adsorbate crowds every other, and 4 in RPBE), though two of those were only a Cu precursor's own decomposition. The count stayed at 13 until more of nitrogen's steps were added, which made it 14, but that came after these results had been seen, so the gain is no test. It grew the metal in just 2 of 12 more that had been set aside as poorer tests. It grew a conducting nitride in 2 of 10 that did, and only from 450 °C. Of 28 that gave an oxide, another nitride or nothing, it wrongly grew the conductor in 11 (4 with that crowding), and nothing in 14. With O₂ or O₃ as the only co-reactant, all 12 processes of Co, Cu, Ni and W really gave oxides, but it gave the metal in 7. It was off by a mean 122 K (23% of the absolute temperature; +89 K with its sign) in 11 lowest reported temperatures of growth, most of all on the nitrides, against 79 K for guessing their median. In 11 temperatures of decomposition, many only bounds and none on Cu or Ni, it was off by 264 K (51%; +264 K), or 135 K (26%; +84 K) with graphite, against 66 K. Those figures count as 650 °C the 2 that didn't grow below that, and the 7 that didn't decompose (1 with graphite)."], "members": [{"member": "Mo(110)", "note": "With shared crowding, 150 K.", "rev-vdW-DF2": 0.0, "r²SCAN+rVV10": 0.0, "optB88-vdW": 0.0, "RPBE": 200.0}, {"member": "β-Mo₂N(001)", "note": "On a nitride the model has only some of the states through which a real cycle may run, and the metal has to lose its halogens and organic ligands before it joins the film. That can decide the outcome, so a lack of growth may be false. In rev-vdW-DF2 a deposit of another composition grows at 625 °C, which doesn't count as the film. At 625 °C the solids gain 0.8 N for each Mo. Near or below the simulated amounts of N*, DFT's layers rebuild the face or react, so their saturation is unsure, and a real face may go on reacting.", "rev-vdW-DF2": 0.0, "r²SCAN+rVV10": 0.0, "optB88-vdW": 0.0, "RPBE": 0.0}], "agreement": {"margin": 25.0, "all methods but RPBE": {"on_each_member's_sign": {"agree": 0, "disagree": 0, "too_close_to_tell": 2}, "on_each_pair's_order": {"agree": 0, "disagree": 0, "too_close_to_tell": 1}}, "all methods": {"on_each_member's_sign": {"agree": 0, "disagree": 0, "too_close_to_tell": 2}, "on_each_pair's_order": {"agree": 0, "disagree": 0, "too_close_to_tell": 1}}, "r²SCAN+rVV10 against rev-vdW-DF2": {"on_each_member's_sign": {"agree": 0, "disagree": 0, "too_close_to_tell": 2}, "on_each_pair's_order": {"agree": 0, "disagree": 0, "too_close_to_tell": 1}, "mean_difference": 0.0, "mean_absolute_difference_as_percent_of_the_mean_size": null, "mean_absolute_difference_in_changes_between_members_as_percent_of_their_mean_size": null}, "optB88-vdW against rev-vdW-DF2": {"on_each_member's_sign": {"agree": 0, "disagree": 0, "too_close_to_tell": 2}, "on_each_pair's_order": {"agree": 0, "disagree": 0, "too_close_to_tell": 1}, "mean_difference": 0.0, "mean_absolute_difference_as_percent_of_the_mean_size": null, "mean_absolute_difference_in_changes_between_members_as_percent_of_their_mean_size": null}, "RPBE against rev-vdW-DF2": {"on_each_member's_sign": {"agree": 0, "disagree": 0, "too_close_to_tell": 2}, "on_each_pair's_order": {"agree": 0, "disagree": 0, "too_close_to_tell": 1}, "mean_difference": 100.0, "mean_absolute_difference_as_percent_of_the_mean_size": null, "mean_absolute_difference_in_changes_between_members_as_percent_of_their_mean_size": null}}}]}